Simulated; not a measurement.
{"formula": "SrTe2", "space_group": "C2/c", "property": "effective masses", "method": {"name": "r²SCAN+rVV10 without spin–orbit coupling or phonons, as the bare bands' conductivity masses, averaged over each edge's carriers at 300 K", "program": "The DFT code and BoltzTraP2 26.3.1", "known_error": "Our tests don't cover masses that fail their checks, or that are from a gap under 0.1 eV."}, "caution": "The crystal's structure or ground state is in some doubt; see the notes after the results.", "values": {"electron_mass_mₑ": null, "hole_mass_mₑ": null}, "structure": {"cell": {"a": 10.645, "b": 5.048, "c": 9.341, "beta": 120.32}, "sites": [["Sr", "4e", 0, 0.1171, 0.25], ["Te", "8f", 0.1528, 0.387, 0.0374]], "relaxed_in": "r²SCAN+rVV10", "starting_structure": "a guess, made by putting other elements into a known structure and scaling its cell"}, "ground_state": {"method": "r²SCAN+rVV10", "program": "dft", "energy_above_hull_meV_per_atom": 69, "magnetic_order": "none"}, "notes_on_the_results": {"notes": ["Carrier masses, by BoltzTraP2 on the DFT code's bands in r²SCAN+rVV10 without spin–orbit coupling, whose gap is 0.35 eV. They are averaged over the carriers in all of a band edge's valleys at 300 K, with one relaxation time. Below, k is in the reciprocal axes of the conventional cell. The figures in these notes are only a guide, and aren't given as values.", "Electrons, whose edge lies at the zone-boundary point k = (0.5, 0.5, −0.5): 0.049 mₑ along a, 0.21 along b and 7.59 normal to the ab plane, with a harmonic mean of 0.12. Their density-of-states mass, with all bands and valleys, is 1.66 mₑ. At the edge's own wavevector, the next band lies 2.43 eV higher. Among the states within 0.1 eV of the edge, that vertical distance falls to about 0.23 eV.", "Holes, whose edge lies at Γ: 0.66 mₑ at 7° from the normal to the bc plane, 0.83 along b and 1.00 at 7° from c, with a harmonic mean of 0.81. Their density-of-states mass, with all bands and valleys, is 1.13 mₑ. At the edge's own wavevector, the next band lies 0.80 eV lower. Among the states within 0.1 eV of the edge, that vertical distance falls to about 0.24 eV.", "These masses aren't settled, since they fail our usual checks: the interpolation misses further levels near the edges by about 11 meV; the electrons' interpolated slopes are too far from the calculated ones.", "The remaining notes are on the crystal's structure and ground state.", "Another structure of this formula, one built by analogy with a form of BaTe₂, in space group I4/mcm, lies 57 meV per atom below the crystal.", "In r²SCAN+rVV10, a gap as narrow as this crystal's is often half the real one, or less."]}, "run_times": {"this_property": ["r²SCAN+rVV10 single point with band energies, 2 runs (6 atoms, 108 k-points): 8 s (bands at 72 k-points) and 11 s (bands at 20 k-points) on 4 vCPUs.", "r²SCAN+rVV10 single point with band energies, 7 runs (6 atoms, 108 k-points): from 7 s (bands at 202 k-points) to 14 s (bands at 788 k-points) on 16 vCPUs, summing to 68 s.", "BoltzTraP2, band interpolation and Boltzmann transport (6 atoms, 5 bands, 612 irreducible k-points): 26 s on 4 vCPUs (Intel Xeon).", "Together these used 21 vCPU-minutes."]}}